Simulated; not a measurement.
{"formula": "Zr5Mn4Ir", "space_group": "P4/mmm", "property": "magnetocrystalline anisotropy and orbital moments", "method": {"name": "r²SCAN with spin–orbit coupling, in the projected form, by second variation, summed by tetrahedra", "program": "dft", "known_error": "On 20 ferromagnetic metals in our tests, given their measured structures and orders, it had the measured easy direction for 16 and the anisotropy constant within a factor of two for 10, but another order can reverse its sign. r²SCAN has no unique form for spins that can tilt. On 60 random magnets with small cells, in the DFT code but with smearing, older PAW data and coarser k-meshes, the spin–orbit part in its multicollinear form, which we trust less, differed from the projected form's by a median of 21%, and had the other sign for 6. In the projected form, second variation came within 10% of self-consistent runs for 56 of the 58 of those that had both."}, "notes": ["With so heavy an element, second variation can be a third off a self-consistent result.", "The anisotropy is for 0 K, and includes the dipolar energy. We haven't tested the orbital moments against measurements.", "The remaining notes are on the crystal's structure and ground state.", "r²SCAN can give a metal moments that are too large, or that the real one lacks, and can choose the wrong order.", "r²SCAN's large moments on Mn made several metals' volumes over 5% too large in our tests."], "caution": "The crystal's structure or ground state is in some doubt; see the notes after the results.", "values": {"anisotropy_constant_MJ_per_m3": 1.0, "anisotropy_energy_meV_per_magnetic_atom": 0.29, "easy_axis": "c", "direction_is_clear_of_the_k_point_error": true, "orbital_moments_μB": {"spins along c": {"Zr3": -0.017, "Mn1": -0.005, "Mn2": 0.001}, "spins along a": {"Zr3": -0.005, "Mn1": -0.001, "Mn2": 0.003}}}, "structure": {"cell": {"a": 3.103, "c": 19.38}, "sites": [["Zr", "1a", 0, 0, 0], ["Zr", "2g", 0, 0, 0.2055], ["Zr", "2g", 0, 0, 0.4073], ["Mn", "2h", 0.5, 0.5, 0.1016], ["Mn", "2h", 0.5, 0.5, 0.306], ["Ir", "1d", 0.5, 0.5, 0.5]], "relaxed_in": "r²SCAN", "starting_structure": "a guess, made by putting other elements into a known structure and scaling its cell"}, "ground_state": {"method": "r²SCAN", "program": "dft", "energy_above_hull_meV_per_atom": 141, "magnetic_order": "antiferromagnetic"}, "notes_on_the_results": {"notes": ["In the calculated order, spins are parallel out to 3.10 Å, and opposed in all of the Mn1–Mn1 pairs at 3.94 Å and in all of the Mn1–Mn2 pairs at 3.96 Å. An element's sites are numbered as they come in the structure. The real crystal's pattern can be another.", "Spin–orbit coupling is added to the collinear state by second variation. In r²SCAN the spin moments within atomic spheres are Zr2 ±0.11, Zr3 ±0.49, Mn1 ±3.69, Mn2 ±3.55 μB. The magnetic atoms are taken to be those of Mn1 and Mn2.", "The easy axis is c. Spins at right angles to it, along a, cost 0.292 meV per magnetic atom more, so K = 1.00 MJ/m³, to within about 0.07 from the k-points and how they are summed.", "In meV per magnetic atom, the energy along a less that along c is made of +0.41 from spin–orbit coupling in second variation with smearing, +0.02 from removing the smearing and −0.14 from the dipolar fields between the atoms (without a sample's shape). Half the change in each element's spin–orbit energy is Zr +0.17, Mn +0.08, Ir +0.13. That splits what two elements cause together equally between them, and would add up to the first part if second order were exact.", "Orbital moments are means over a site's atoms, projected on orthogonalised (Löwdin) atomic orbitals, in second variation, and positive where parallel to the atom's spin.", "The dipolar part is summed over the spin density of the run without spin–orbit coupling. It leaves out each atom's field on itself, taking an atom to be all the points that lie nearest to it.", "In its projected form, r²SCAN sees the spin density only along the direction that is being tested, so a tilt of the spins away from that direction has no exchange field.", "The finest k-mesh has 1,568 points. The directions' energies are summed on it by tetrahedra, which have no smearing but converge more slowly with the k-mesh. The density, the spin and orbital moments and the elements' shares have a Gaussian smearing of 0.1 eV. The PAW data and the cutoff, of 627 eV, are the defaults of the DFT code.", "The remaining notes are on the crystal's structure and ground state.", "The crystal's relaxation moved far from the starting structure."]}, "run_times": {"this_property": ["r²SCAN single point (10 atoms, 196 k-points, spin-polarised): 48 s on 4 vCPUs (Intel Xeon).", "NumPy and SciPy, dipolar sum over the spin density: 10 s on 4 vCPUs (Intel Xeon).", "r²SCAN single point with force-theorem magnetic anisotropy, continued from the converged state, 2 runs (10 atoms, 196 k-points, spin-polarised): 98 s and 5.8 min (1,568-point k-mesh for the non-self-consistent bands) on 4 vCPUs (Intel Xeon).", "Together these used 33 vCPU-minutes."]}}